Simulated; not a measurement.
{"material": "I4₁/amd Sn(100) on P-6m2 GaSe(0001)", "family": "metals on semiconductors and insulators", "design": {"substrate": "GaSe", "film": "Sn", "fit": 1}, "method": "One abrupt interface between two stoichiometric slabs in vacuum, at 0 K, with the film strained to the substrate. Indices are on the axes of each space group's standard setting. Each crystal was relaxed beforehand in r²SCAN+rVV10 in VASP. The learned potential PET-MAD ranked its faces and endings, and with D3 chose the arrangement, and but for magnetic metals and some other magnets set the film's thinning and inner displacements and each slab's far face, which DFT holds as they are. r²SCAN+rVV10 in our DFT code (PAW, 480 eV, dipole correction) relaxed up to 6 Å on each side of the interface, and the same atoms of each slab alone, for up to three pairs of endings. The values are those of the pair with the highest work of separation less the cost of its two cuts, which is the potential's less what the bare slabs gain in DFT. Band edges are those of the unstrained bulk crystals in HSE06, plus any spin–orbit shift from r²SCAN in VASP, lined up by the atoms' potentials in each slab's middle, and followed to the interface along any field there.", "check_against_measurements": {"summary": "The barriers were compared with published measurements on 249 pairs, whatever face was measured and with a pair's two barriers related by its measured gap, and were 0.45 eV off for electrons and 0.53 for holes (root mean square), with the largest misses on wide gaps. Their differences between two substrates under one metal beat predicting none, though for electrons only narrowly without the gaps of over 5 eV, but those between two metals on one substrate didn't: they were 0.44 eV off against 0.38, though 70% of those measured at 0.2 eV or more had the right sign. The works were compared with those of 62 pairs, mostly from liquid drops on ceramics or glass and then raised by 28% (the median by which the solid metals' calculated surface energies exceed their liquids' measured surface tensions), and were 0.76 J/m² too high on average, most of all on nitrides, SiC and diamond, and their differences were worse than predicting none (1.04 against 0.54 J/m²). The dipole is unchecked. Where two metals' barriers were calculated to differ by 0.65 eV or more, the measured difference was typically a third of that, so a ranking of metals is the calculation's, and may not hold in real contacts. The 25 electron barriers that were calculated at 0.6 eV or less, with 1.5 eV or more for holes, were 0.5 eV too low on average. About a fifth of the library was added after this comparison: most of its magnets, ordered alloys and semimetals, every crystal of over 24 atoms, and those with Pr, Nd or a noble gas. Eleven electron barriers with those metals, seven of them Cr's, were then 0.77 eV off, or 0.43 without Cr on BN, which was 2.2 eV too low. Three more were stopped unfinished.", "properties": {"electron barrier": {"bar": "missed, with an error in a change of substrate of 0.63 eV, against a bar of 0.40 and 1.31 for predicting no change", "least_change_taken_as_resolved": "0.65 eV"}, "hole barrier": {"bar": "missed, with an error in a change of substrate of 0.80 eV, against a bar of 0.40 and 1.71 for predicting no change", "least_change_taken_as_resolved": "0.8 eV"}}, "failed": {"a barrier's change between two metals on one substrate": "an error of 0.44 eV, against a bar of 0.40 and 0.38 for predicting no change", "work of separation": "an error in a change of 1.04 J/m², against a bar of 0.45 and 0.54 for predicting no change"}}, "known_limit": "Against measurements of liquid metals on crystals with a gap, this method's works of separation did worse than predicting no change. They are those of ideal, clean faces, and can be many times the measured ones, above all on diamond, SiC and nitrides.", "warnings": ["Nothing tests how far the two crystals would react in time, or whether this interface could be grown. Other faces, endings or oxygen contents can give very different values."], "caution": "Some of these results are doubtful; see the notes after them.", "substrate": {"formula": "GaSe", "space_group": "P-6m2", "lattice_lengths_A": [3.76, 3.76, 16.028], "face": "(0001)", "cells_in_the_ending": 1, "outer_planes_before_relaxing": "Se, Ga at 1.2 Å", "on_the_relaxed_bare_face": "each element's outermost atom lies at a depth of 0.0 Å for Se and 1.2 Å for Ga", "hse06_gap_eV": 1.78, "r2scan_rvv10_gap_without_spin_orbit_coupling_eV": 1.39, "spin_orbit_coupling_included": true, "bare_ionisation_energy_eV": 5.41, "bare_electron_affinity_eV": 3.63}, "film": {"formula": "Sn", "space_group": "I4_1/amd", "lattice_lengths_A": [5.836, 5.836, 3.185], "face": "(100)", "cells_in_the_ending": 1, "outer_planes_before_relaxing": "Sn₂, Sn₂ at 2.9 Å", "note": "The lattice lengths are the unstrained crystal's, and the bare levels the strained film's.", "bare_work_function_eV": 4.13}, "fit": "2 cells of Sn(100) on 3 of GaSe(0001), with [01-1] along [1-100], in 36.7 Å² and 64 atoms; the film is strained by +2.2% and −3.4% in the plane and +1.3% along its normal", "values": {"electron_barrier_eV": 0.56, "hole_barrier_eV": 1.22, "work_of_separation_J_per_m2": 0.33, "shortest_distance_across_A": 3.64, "interface_dipole_eV": -0.06}, "standard_errors": {"electron_barrier_eV": 0.01, "hole_barrier_eV": 0.01, "shortest_distance_across_A": 0.01}, "definitions": {"electron_barrier_eV": "The substrate's conduction edge less the Fermi level.", "hole_barrier_eV": "The Fermi level less the substrate's valence edge.", "work_of_separation_J_per_m2": "The energy to part the interface into two relaxed slabs, with the film still strained.", "shortest_distance_across_A": "The shortest distance between an atom of the substrate and one of the film.", "interface_dipole_eV": "How far joining raises the film's levels against the substrate's, from where a common vacuum level puts them.", "standard_errors": "Rough allowances for tied endings, a field in a slab, charge in r²SCAN's bands or a semimetal's gap on the k-mesh. They aren't statistical, and leave out the method's own error."}, "search": ["the learned potential PET-MAD, with D3's dispersion, relaxed 32 placings of 2 pairs of endings, and has a work of separation of 0.28 J/m² for this one", "GaSe ends, before relaxing and in one cell of its face, in Se, Ga at 1.2 Å", "Sn ends, before relaxing and in one cell of its face, in Sn₂, Sn₂ at 2.9 Å"], "other_endings": ["in the same DFT with GaSe ending in another arrangement of the same planes, which ranks 0.00 J/m² behind: electron barrier 0.53 eV, hole barrier 1.25 eV, dipole −0.05 eV and work of separation 0.33 J/m², with a bare ionisation energy of 5.43 eV for GaSe and Sn–Se nearest across (its joined cell's furthest atom, of Sn, moved 0.17 Å; less sure, for a slab that may have changed form)", "another pair of endings ties with the first, in this ranking or in the potential's alone, so its values could have come first"], "bonding": "shortest distance across 3.64 Å (Sn–Se, the film's atom first); contacts within 1.17 times their covalent radii and 0.7 Å of both atoms' shortest: none", "structure": {"cell_A": [[0.0, 6.512, 0.0], [-5.64, -3.256, 0.0], [0.0, 0.0, 56.0]], "symbols": "Se Ga Ga Se Se Ga Ga Se Se Ga Ga Se Se Ga Ga Se Se Ga Ga Se Se Ga Ga Se Se Ga Ga Se Se Ga Ga Se Se Ga Ga Se Se Ga Ga Se Se Ga Ga Se Se Ga Ga Se Sn Sn Sn Sn Sn Sn Sn Sn Sn Sn Sn Sn Sn Sn Sn Sn", "substrate_atoms": 48, "positions_from_the_learned_potential_A": [[-3.76, 0.0, 7.42], [-3.76, 2.17, 8.58], [-3.76, 2.17, 11.02], [-3.76, -0.0, 12.18], [-1.88, 1.09, 15.45], [-3.76, -0.0, 16.6], [-3.76, -0.0, 19.04], [-1.88, 1.09, 20.19], [-3.76, -0.0, 23.46], [-3.76, 2.17, 24.62], [-3.76, 2.17, 27.05], [-3.76, -0.0, 28.21], [-1.88, 1.09, 31.47], [-3.76, -0.0, 32.63], [-3.76, 0.01, 35.07], [-1.88, 1.09, 36.24], [-0.0, 0.0, 7.42], [-0.0, 2.17, 8.58], [-5.64, -1.09, 11.02], [0.0, 0.0, 12.18], [-3.76, -2.17, 15.45], [0.0, 0.0, 16.6], [0.0, 0.0, 19.04], [-3.76, -2.17, 20.19], [0.0, 0.0, 23.46], [0.0, 2.17, 24.62], [0.0, 2.17, 27.05], [0.0, 0.0, 28.21], [-3.76, -2.17, 31.47], [-0.0, 0.0, 32.63], [-5.64, 3.26, 35.07], [-3.76, -2.17, 36.24], [-1.88, 3.26, 7.42], [-1.88, -1.08, 8.58], [-1.88, 5.43, 11.02], [-1.88, 3.26, 12.18], [0.0, 4.34, 15.45], [-1.88, 3.26, 16.6], [-1.88, 3.26, 19.04], [0.0, 4.34, 20.19], [-1.88, 3.26, 23.46], [-1.88, 5.43, 24.62], [-1.88, 5.43, 27.05], [-1.88, 3.26, 28.21], [0.0, 4.34, 31.47], [-1.88, 3.25, 32.63], [-1.88, 3.26, 35.07], [-5.64, 1.09, 36.24], [-0.04, 5.84, 48.58], [-5.46, -0.55, 48.58], [-0.09, 2.55, 45.62], [-5.41, 2.73, 45.62], [-0.06, 5.8, 42.67], [-5.44, -0.54, 42.66], [-0.05, 2.54, 39.71], [-5.45, 2.74, 39.72], [-2.85, 4.21, 48.58], [-2.64, 1.08, 48.58], [-2.91, 0.92, 45.62], [-2.59, 4.36, 45.62], [-2.9, 4.19, 42.68], [-2.6, 1.09, 42.68], [-2.93, 0.91, 39.72], [-2.58, 4.31, 39.72]], "relaxed_positions_A": [[-3.76, 0.0, 7.42], [-3.76, 2.17, 8.58], [-3.76, 2.17, 11.02], [-3.76, 0.0, 12.18], [-1.88, 1.09, 15.45], [-3.76, 0.0, 16.6], [-3.76, 0.0, 19.04], [-1.88, 1.09, 20.19], [-3.76, 0.0, 23.46], [-3.76, 2.17, 24.62], [-3.76, 2.17, 27.05], [-3.76, 0.0, 28.21], [-1.88, 1.09, 31.47], [-3.76, 0.0, 32.63], [-3.76, 0.0, 35.07], [-1.88, 1.09, 36.23], [-0.0, 0.0, 7.42], [-0.0, 2.17, 8.58], [-5.64, -1.09, 11.02], [0.0, 0.0, 12.18], [-3.76, -2.17, 15.45], [0.0, 0.0, 16.6], [0.0, 0.0, 19.04], [-3.76, -2.17, 20.19], [0.0, 0.0, 23.46], [0.0, 2.17, 24.62], [0.0, 2.17, 27.05], [0.0, 0.0, 28.21], [-3.76, -2.17, 31.47], [-0.0, -0.0, 32.63], [-5.64, 3.26, 35.06], [-3.76, -2.17, 36.23], [-1.88, 3.26, 7.42], [-1.88, -1.08, 8.58], [-1.88, 5.43, 11.02], [-1.88, 3.26, 12.18], [0.0, 4.34, 15.45], [-1.88, 3.26, 16.6], [-1.88, 3.26, 19.04], [0.0, 4.34, 20.19], [-1.88, 3.26, 23.46], [-1.88, 5.43, 24.62], [-1.88, 5.43, 27.05], [-1.88, 3.26, 28.21], [0.0, 4.34, 31.47], [-1.88, 3.26, 32.63], [-1.88, 3.26, 35.07], [-5.64, 1.09, 36.23], [-0.04, 5.83, 48.6], [-5.46, -0.55, 48.6], [-0.09, 2.54, 45.64], [-5.41, 2.73, 45.64], [-0.04, 5.81, 42.65], [-5.47, -0.54, 42.63], [-0.03, 2.55, 39.67], [-5.47, 2.72, 39.69], [-2.86, 4.2, 48.6], [-2.64, 1.07, 48.6], [-2.91, 0.91, 45.64], [-2.59, 4.36, 45.64], [-2.87, 4.19, 42.66], [-2.63, 1.09, 42.67], [-2.91, 0.93, 39.72], [-2.59, 4.31, 39.72]], "largest_force_eV_per_A": 0.043}, "notes_on_the_results": {"warnings": ["In the joined cell, through much of the slab of Sn, some distances between neighbours have changed by about 0.3 Å beyond any strain, so it may no longer have the structure that is named."]}, "run_times": ["structure search with the learned potential PET-MAD and D3 (64 atoms): 177 s on 16 vCPUs (AMD EPYC).", "r²SCAN+rVV10 potentials and edges of a bulk crystal in our DFT code (8 atoms): 5 s on 16 vCPUs (AMD EPYC).", "HSE06 band edges of a bulk crystal in our DFT code (8 atoms): 9 s on 16 vCPUs (AMD EPYC).", "r²SCAN+rVV10 relaxation of a slab in our DFT code, 5 runs (16 to 64 atoms): 34 to 190 s each on 16 vCPUs (AMD EPYC, Intel Xeon).", "r²SCAN+rVV10 single point of a slab in our DFT code, 5 runs (16 to 64 atoms): 23 to 175 s each on 16 vCPUs (AMD EPYC, Intel Xeon)."]}